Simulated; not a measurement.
{"series": "Reactions of Rh(CH2CHCHCH2)Cp in the gas: exchange at Rh–Cp", "what_changes": "the other molecule", "about": "These values are gathered from the members' own records, and the series may have further members that aren't given here. A pair of members is compared in the methods that have both. The methods disagree on it if two put it in opposite orders, each by more than any stated margin, and it's otherwise too close to tell if one is within that margin. Signs are counted likewise. A percentage is null where the mean size is within the margin. Agreement between methods doesn't show that they're right.", "quantities": [{"quantity": "the reaction's enthalpy at 298 K, in kJ/mol", "methods_and_checks": ["Single points in def2-TZVPD in PySCF, on ωB97X-D3(BJ) structures (or in a few cases ωB97X-V's) that the learned potential OrbMol-v2 proposed, with harmonic thermal terms. Each is one reaction of free molecules in the gas, which was listed by rule, and the pair may react faster in another way. Against measurements on small molecules, ωB97M-V missed three of our five marks. Its reaction enthalpies are off by 7 kJ/mol on average (8%) in 27 cases with no transition metal, which passed, and by 20 (24%) in 14 with one, which missed. Its 16 rates of abstraction are off threefold on average, which passed. Its 12 other rates are off twentyfold, and their changes between like cases by 106%, which missed. The worst are its only two of transition metals: Ti(NMe2)4 with NH3 is ten million times too slow, for no known reason, and Fe(CO)4 with H2, which changes spin, 20,000 times too fast. Its 20 activation energies are off by 7 kJ/mol (42%), which missed. In that order CCSD(T), which lacks that Ti case, is off by 6%, 16%, elevenfold, eightfold and 21%. Four more cases have no calculated rate. Nearly all the rates are of silanes and germanes, and none is of Mo, W, Ru, Rh or Ir, nor of an exchange between centres, a silylation, an addition to an oxo or a transfer of O."], "members": [{"member": "Rh(CH2CHCHCH2)Cp + Al(CH3)3 → Rh(CH2CHCHCH2)(CH3) + Al(CH3)2Cp (Cp is cyclopentadienyl, C5H5)", "ωB97M-V": 183.4, "PW6B95-D3(BJ)": 177.8, "PBE0-D3(BJ)": 181.6, "r²SCAN-D4": 182.8}, {"member": "Rh(CH2CHCHCH2)Cp + AlCl3 → Rh(CH2CHCHCH2)Cl + AlCpCl2 (Cp is cyclopentadienyl, C5H5)", "note": "Its own record has doubts.", "ωB97M-V": 148.8, "PW6B95-D3(BJ)": 136.8, "PBE0-D3(BJ)": 138.3, "r²SCAN-D4": 141.4}, {"member": "Rh(CH2CHCHCH2)Cp + AlH3 → RhH(CH2CHCHCH2) + AlH2Cp (Cp is cyclopentadienyl, C5H5)", "note": "Its own record has doubts.", "ωB97M-V": 150.5, "PW6B95-D3(BJ)": 147.4, "PBE0-D3(BJ)": 150.6, "r²SCAN-D4": 154.7}, {"member": "Rh(CH2CHCHCH2)Cp + CH3C(O)OH → Rh(CH2CHCHCH2)(CH3C(O)O) + CpH (Cp is cyclopentadienyl, C5H5)", "ωB97M-V": 93.7, "PW6B95-D3(BJ)": 99.0, "PBE0-D3(BJ)": 101.9, "r²SCAN-D4": 89.3}, {"member": "Rh(CH2CHCHCH2)Cp + CH3CH2OH → Rh(CH2CHCHCH2)(CH3CH2O) + CpH (Cp is cyclopentadienyl, C5H5)", "ωB97M-V": 178.1, "PW6B95-D3(BJ)": 175.6, "PBE0-D3(BJ)": 172.4, "r²SCAN-D4": 156.5}, {"member": "Rh(CH2CHCHCH2)Cp + CH3OH → Rh(CH2CHCHCH2)(CH3O) + CpH (Cp is cyclopentadienyl, C5H5)", "ωB97M-V": 183.0, "PW6B95-D3(BJ)": 180.2, "PBE0-D3(BJ)": 176.8, "r²SCAN-D4": 161.3}, {"member": "Rh(CH2CHCHCH2)Cp + CH3SH → Rh(CH2CHCHCH2)(CH3S) + CpH (Cp is cyclopentadienyl, C5H5)", "note": "Its own record has doubts.", "ωB97M-V": 128.0, "PW6B95-D3(BJ)": 124.3, "PBE0-D3(BJ)": 121.0, "r²SCAN-D4": 116.9}, {"member": "Rh(CH2CHCHCH2)Cp + HBr → Rh(CH2CHCHCH2)Br + CpH (Cp is cyclopentadienyl, C5H5)", "ωB97M-V": 79.0, "PW6B95-D3(BJ)": 76.8, "PBE0-D3(BJ)": 73.7, "r²SCAN-D4": 73.6}, {"member": "Rh(CH2CHCHCH2)Cp + HCOOH → Rh(CH2CHCHCH2)(HCOO) + CpH (Cp is cyclopentadienyl, C5H5)", "ωB97M-V": 96.3, "PW6B95-D3(BJ)": 101.7, "PBE0-D3(BJ)": 105.0, "r²SCAN-D4": 93.2}, {"member": "Rh(CH2CHCHCH2)Cp + HCl → Rh(CH2CHCHCH2)Cl + CpH (Cp is cyclopentadienyl, C5H5)", "note": "Its own record has doubts.", "ωB97M-V": 97.8, "PW6B95-D3(BJ)": 96.1, "PBE0-D3(BJ)": 93.4, "r²SCAN-D4": 90.3}, {"member": "Rh(CH2CHCHCH2)Cp + HI → Rh(CH2CHCHCH2)I + CpH (Cp is cyclopentadienyl, C5H5)", "ωB97M-V": 69.4, "PW6B95-D3(BJ)": 65.3, "PBE0-D3(BJ)": 61.4, "r²SCAN-D4": 63.5}, {"member": "Rh(CH2CHCHCH2)Cp + N2H4 → Rh(CH2CHCHCH2)(NH2NH) + CpH (Cp is cyclopentadienyl, C5H5)", "ωB97M-V": 142.7, "PW6B95-D3(BJ)": 143.3, "PBE0-D3(BJ)": 140.2, "r²SCAN-D4": 129.0}, {"member": "Rh(CH2CHCHCH2)Cp + PH3 → Rh(CH2CHCHCH2)(PH2) + CpH (Cp is cyclopentadienyl, C5H5)", "ωB97M-V": 178.0, "PW6B95-D3(BJ)": 172.6, "PBE0-D3(BJ)": 164.9, "r²SCAN-D4": 163.1}, {"member": "Rh(CH2CHCHCH2)Cp + SiH4 → Rh(CH2CHCHCH2)(SiH3) + CpH (Cp is cyclopentadienyl, C5H5)", "note": "Its own record has doubts.", "ωB97M-V": 178.3, "PW6B95-D3(BJ)": 178.7, "PBE0-D3(BJ)": 171.2, "r²SCAN-D4": 172.5}], "agreement": {"margin": 4.0, "all methods": {"on_each_member's_sign": {"agree": 14, "disagree": 0}, "on_each_pair's_order": {"agree": 77, "disagree": 4, "too_close_to_tell": 10}}, "PW6B95-D3(BJ) against ωB97M-V": {"on_each_member's_sign": {"agree": 14, "disagree": 0}, "on_each_pair's_order": {"agree": 79, "disagree": 1, "too_close_to_tell": 11}, "mean_difference": -2.24, "mean_absolute_difference_as_percent_of_the_mean_size": 2.9, "mean_absolute_difference_in_changes_between_members_as_percent_of_their_mean_size": 10.0}, "PBE0-D3(BJ) against ωB97M-V": {"on_each_member's_sign": {"agree": 14, "disagree": 0}, "on_each_pair's_order": {"agree": 82, "disagree": 1, "too_close_to_tell": 8}, "mean_difference": -3.9, "mean_absolute_difference_as_percent_of_the_mean_size": 4.6, "mean_absolute_difference_in_changes_between_members_as_percent_of_their_mean_size": 14.1}, "r²SCAN-D4 against ωB97M-V": {"on_each_member's_sign": {"agree": 14, "disagree": 0}, "on_each_pair's_order": {"agree": 80, "disagree": 1, "too_close_to_tell": 10}, "mean_difference": -8.49, "mean_absolute_difference_as_percent_of_the_mean_size": 6.7, "mean_absolute_difference_in_changes_between_members_as_percent_of_their_mean_size": 17.5}}}, {"quantity": "the enthalpy of the fastest path's highest saddle over the free reactants at 298 K, in kJ/mol", "methods_and_checks": ["Single points in def2-TZVPD in PySCF, on ωB97X-D3(BJ) structures (or in a few cases ωB97X-V's) that the learned potential OrbMol-v2 proposed, with harmonic thermal terms. Each is one reaction of free molecules in the gas, which was listed by rule, and the pair may react faster in another way. Against measurements on small molecules, ωB97M-V missed three of our five marks. Its reaction enthalpies are off by 7 kJ/mol on average (8%) in 27 cases with no transition metal, which passed, and by 20 (24%) in 14 with one, which missed. Its 16 rates of abstraction are off threefold on average, which passed. Its 12 other rates are off twentyfold, and their changes between like cases by 106%, which missed. The worst are its only two of transition metals: Ti(NMe2)4 with NH3 is ten million times too slow, for no known reason, and Fe(CO)4 with H2, which changes spin, 20,000 times too fast. Its 20 activation energies are off by 7 kJ/mol (42%), which missed. In that order CCSD(T), which lacks that Ti case, is off by 6%, 16%, elevenfold, eightfold and 21%. Four more cases have no calculated rate. Nearly all the rates are of silanes and germanes, and none is of Mo, W, Ru, Rh or Ir, nor of an exchange between centres, a silylation, an addition to an oxo or a transfer of O."], "members": [{"member": "Rh(CH2CHCHCH2)Cp + Al(CH3)3 → Rh(CH2CHCHCH2)(CH3) + Al(CH3)2Cp (Cp is cyclopentadienyl, C5H5)", "ωB97M-V": 60.3, "PW6B95-D3(BJ)": 51.3, "PBE0-D3(BJ)": 57.4, "r²SCAN-D4": 52.0}, {"member": "Rh(CH2CHCHCH2)Cp + AlCl3 → Rh(CH2CHCHCH2)Cl + AlCpCl2 (Cp is cyclopentadienyl, C5H5)", "note": "Its own record has doubts.", "ωB97M-V": -10.4, "PW6B95-D3(BJ)": -17.1, "PBE0-D3(BJ)": -14.6, "r²SCAN-D4": -14.6}, {"member": "Rh(CH2CHCHCH2)Cp + AlH3 → RhH(CH2CHCHCH2) + AlH2Cp (Cp is cyclopentadienyl, C5H5)", "note": "Its own record has doubts.", "ωB97M-V": 17.6, "PW6B95-D3(BJ)": 10.3, "PBE0-D3(BJ)": 8.1, "r²SCAN-D4": 4.4}, {"member": "Rh(CH2CHCHCH2)Cp + CH3C(O)OH → Rh(CH2CHCHCH2)(CH3C(O)O) + CpH (Cp is cyclopentadienyl, C5H5)", "ωB97M-V": 117.6, "PW6B95-D3(BJ)": 121.4, "PBE0-D3(BJ)": 106.7, "r²SCAN-D4": 86.2}, {"member": "Rh(CH2CHCHCH2)Cp + CH3CH2OH → Rh(CH2CHCHCH2)(CH3CH2O) + CpH (Cp is cyclopentadienyl, C5H5)", "ωB97M-V": 135.1, "PW6B95-D3(BJ)": 140.2, "PBE0-D3(BJ)": 124.3, "r²SCAN-D4": 104.4}, {"member": "Rh(CH2CHCHCH2)Cp + CH3OH → Rh(CH2CHCHCH2)(CH3O) + CpH (Cp is cyclopentadienyl, C5H5)", "ωB97M-V": 134.7, "PW6B95-D3(BJ)": 139.5, "PBE0-D3(BJ)": 123.4, "r²SCAN-D4": 102.9}, {"member": "Rh(CH2CHCHCH2)Cp + CH3SH → Rh(CH2CHCHCH2)(CH3S) + CpH (Cp is cyclopentadienyl, C5H5)", "note": "Its own record has doubts.", "ωB97M-V": 99.9, "PW6B95-D3(BJ)": 92.6, "PBE0-D3(BJ)": 73.3, "r²SCAN-D4": 61.8}, {"member": "Rh(CH2CHCHCH2)Cp + HBr → Rh(CH2CHCHCH2)Br + CpH (Cp is cyclopentadienyl, C5H5)", "ωB97M-V": 79.2, "PW6B95-D3(BJ)": 74.3, "PBE0-D3(BJ)": 67.5, "r²SCAN-D4": 59.7}, {"member": "Rh(CH2CHCHCH2)Cp + HCOOH → Rh(CH2CHCHCH2)(HCOO) + CpH (Cp is cyclopentadienyl, C5H5)", "ωB97M-V": 115.2, "PW6B95-D3(BJ)": 118.2, "PBE0-D3(BJ)": 103.6, "r²SCAN-D4": 83.6}, {"member": "Rh(CH2CHCHCH2)Cp + HCl → Rh(CH2CHCHCH2)Cl + CpH (Cp is cyclopentadienyl, C5H5)", "note": "Its own record has doubts.", "ωB97M-V": 101.4, "PW6B95-D3(BJ)": 97.9, "PBE0-D3(BJ)": 88.2, "r²SCAN-D4": 80.8}, {"member": "Rh(CH2CHCHCH2)Cp + HI → Rh(CH2CHCHCH2)I + CpH (Cp is cyclopentadienyl, C5H5)", "ωB97M-V": 66.8, "PW6B95-D3(BJ)": 60.9, "PBE0-D3(BJ)": 50.2, "r²SCAN-D4": 45.1}, {"member": "Rh(CH2CHCHCH2)Cp + N2H4 → Rh(CH2CHCHCH2)(NH2NH) + CpH (Cp is cyclopentadienyl, C5H5)", "ωB97M-V": 142.5, "PW6B95-D3(BJ)": 144.6, "PBE0-D3(BJ)": 124.8, "r²SCAN-D4": 105.7}, {"member": "Rh(CH2CHCHCH2)Cp + PH3 → Rh(CH2CHCHCH2)(PH2) + CpH (Cp is cyclopentadienyl, C5H5)", "ωB97M-V": 134.3, "PW6B95-D3(BJ)": 125.2, "PBE0-D3(BJ)": 99.0, "r²SCAN-D4": 89.7}], "agreement": {"margin": 4.0, "all methods": {"on_each_member's_sign": {"agree": 13, "disagree": 0}, "on_each_pair's_order": {"agree": 66, "disagree": 3, "too_close_to_tell": 9}}, "PW6B95-D3(BJ) against ωB97M-V": {"on_each_member's_sign": {"agree": 13, "disagree": 0}, "on_each_pair's_order": {"agree": 72, "disagree": 0, "too_close_to_tell": 6}, "mean_difference": -2.68, "mean_absolute_difference_as_percent_of_the_mean_size": 6.0, "mean_absolute_difference_in_changes_between_members_as_percent_of_their_mean_size": 11.9}, "PBE0-D3(BJ) against ωB97M-V": {"on_each_member's_sign": {"agree": 13, "disagree": 0}, "on_each_pair's_order": {"agree": 68, "disagree": 3, "too_close_to_tell": 7}, "mean_difference": -14.0, "mean_absolute_difference_as_percent_of_the_mean_size": 15.0, "mean_absolute_difference_in_changes_between_members_as_percent_of_their_mean_size": 17.2}, "r²SCAN-D4 against ωB97M-V": {"on_each_member's_sign": {"agree": 13, "disagree": 0}, "on_each_pair's_order": {"agree": 67, "disagree": 1, "too_close_to_tell": 10}, "mean_difference": -25.6, "mean_absolute_difference_as_percent_of_the_mean_size": 27.4, "mean_absolute_difference_in_changes_between_members_as_percent_of_their_mean_size": 26.4}}}]}